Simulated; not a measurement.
{"formula": "CmZr2F12", "space_group": "C2/m", "property": "Bader charges", "method": {"name": "r²SCAN, with Bader's analysis of the density", "program": "our DFT code", "known_error": "In our tests on over 100 crystals, our DFT code's and VASP's mean charges of an element differed by 0.01 e in the median, and by about 0.3 e at most, in perchlorates, where our DFT code's match a calculation with all the electrons."}, "notes": ["Sites are numbered by element in the order of the structure's list, and are given only where an element's atoms differ by 0.05 e or more.", "A Bader charge is not an oxidation state: in a salt it's usually smaller, and in an alloy it also counts how the atoms share the space.", "Our own script averages the atoms' charges, and gives any maximum of the density on a bond between two like atoms of a non-metal or metalloid to those atoms.", "Electrons between the atoms, as in an electride, count as an atom's unless the density has a maximum there.", "The values leave out spin–orbit coupling.", "The remaining notes are on the crystal's structure and ground state.", "Nearly all the compounds of Cm from which the hull is built are copies of like elements' compounds, so a missing competing phase is likelier than usual.", "A partly filled 5f shell has several states in r²SCAN, and a calculation can end in one that is up to 0.1 eV per atom above the lowest, with another gap and another ranking of the magnetic orders.", "The ground state's moments on curium are the spins alone, without the orbital moments that spin–orbit coupling brings. The real moments on curium, and their order, may be quite different, or they may vanish.", "r²SCAN can choose the wrong magnetic order in a metal."], "structure": {"cell": {"a": 12.504, "b": 10.318, "c": 7.84, "beta": 128.34}, "sites": [["Cm", "4g", 0, 0.2214, 0], ["Zr", "4i", 0.1902, 0, 0.5692], ["Zr", "4i", 0.3499, 0, 0.2218], ["F", "2a", 0, 0, 0], ["F", "2c", 0, 0, 0.5], ["F", "4h", 0, 0.3846, 0.5], ["F", "4i", 0.2234, 0, 0.861], ["F", "4i", 0.2924, 0, 0.4333], ["F", "8j", 0.0644, 0.3713, 0.8661], ["F", "8j", 0.0797, 0.139, 0.3299], ["F", "8j", 0.1818, 0.3472, 0.2779], ["F", "8j", 0.2083, 0.1446, 0.1086]], "relaxed_in": "r²SCAN", "starting_structure": "a guess, made by putting other elements into another crystal's structure, with its cell estimated from like compounds, by learned potentials and a fit to DFT's volumes"}, "values": {"mean_charges_e": {"Cm": 2.72, "Zr": 2.93, "F": -0.71}, "charges_of_unlike_sites_e": {"F1": -0.66, "F2": -0.73, "F3": -0.71, "F4": -0.73, "F5": -0.74, "F6": -0.71, "F7": -0.71, "F8": -0.71, "F9": -0.72}, "mean_basin_volumes_Å3": {"Cm": 14.0, "Zr": 9.5, "F": 13.5}}, "ground_state": {"method": "r²SCAN", "program": "our DFT code", "energy_above_hull_meV_per_atom": 15, "magnetic_order": "ferromagnetic"}, "notes_on_the_results": {"notes": ["The remaining notes are on the crystal's structure and ground state.", "The ground state's Fermi level lies about 0.3 eV below a gap of about 3.1 eV, with 2 holes between them for every 30 atoms. r²SCAN puts the filled 5f levels of curium too high and the empty ones too low, which can close a gap, and then makes its magnetic order unreliable. Such salts are usually insulators, so the real crystal may well have a gap."]}, "run_times": {"this_property": ["Our DFT code, r²SCAN single point with Bader charges (30 atoms, 256 k-points, spin-polarised): 3.4 min on 16 vCPUs (Intel Xeon)."]}}